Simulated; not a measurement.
{"property": "ideal biaxial strength", "host": "AlAs", "host_structure": "zinc-blende", "load": "biaxial tension in (1 1 1)", "series": ["Ideal strengths of zinc-blende AlAs", "The ideal strength of zinc-blende crystals in biaxial tension in (1 1 1)"], "definition": "The crystal is stretched equally along x and y, in (1 1 1), as in a strained film. It is free along the normal, and its atoms relax. The stress is the mean of xx and yy. The x axis is along [1 -1 0]. The ideal strength is the first peak of the true stress against the engineering strain, along a path that keeps the cell's periodicity and the symmetry that the load leaves. It is an upper bound for a crystal with no defects, and real ones usually fail far below it.", "method": "r²SCAN, PBEsol and RPBE each relaxed the crystal and followed its own path, in VASP 6.6.1 (a patched build), in a cell of 2 atoms with 5,832 k-points and Gaussian smearing of 0.1 eV. All values are from plane waves to 600 eV and the PAW datasets Al and As_d. Stresses were corrected for the basis's Pulay stress. An optimiser of ours relaxed whatever the load's symmetry leaves free, until what was left should change the stress by about 1% or 0.02 GPa, though a point, even the peak, can be some 6% high where the crystal is about to give way. The highest point was then nudged, within that symmetry, and relaxed again more tightly. A fall of under 2% or 0.03 GPa isn't counted as a peak. The peak is the highest calculated point, so its strain can be off by half a step, and its stress can be about 2% low. HSE06 is a single point at r²SCAN's peak, on 125 k-points. Its stress is the slope of its energy along that path, with r²SCAN's change to the finer mesh added, so it only estimates its own peak. The runs had no spin, and at the highest stress a start from parallel moments found no lower state. r²SCAN's path was tested near its highest stress, and further back if it was unstable there. The test took the phonons by finite displacements (Phonopy), at the 16 wavevectors of a supercell of 32 atoms with 40 k-points, and long waves in every direction from the elastic constants under that stress. It misses instabilities at other wavevectors, and any that has healed by that strain. Wavevectors are in the conventional cell's reciprocal vectors. Gaps are those on the k-mesh. There is no spin–orbit coupling, zero-point motion or temperature.", "known_errors": "Values of this sort haven't been checked against measurements. In a sample of cases, a finer k-mesh with less smearing moved most peaks by under 1%, but several metals' by up to 7%. Where a curve pauses, the mesh can also decide whether that pause counts as the first peak, and so change the value severalfold. Single points in a second code, our DFT code, on the same structures gave most peak stresses within 2%, and all over 1 GPa within 6%. Where PBEsol's peak was estimated in the same way as HSE06's, as a test, it missed that functional's own by 1% at the median, but by over 10% in a few cases.", "peak_stress_GPa": {"r2SCAN": 14.6, "PBEsol": 13.8, "RPBE": 11.9, "HSE06": 14.7}, "agreement": "The methods span 2.8 GPa, or 20% of their mean size.", "strain_at_the_peak_percent": {"r2SCAN": 20.0, "PBEsol": 22.0, "RPBE": 20.0}, "how_the_path_ends": {"r2SCAN, PBEsol and RPBE": "The stress passes through a smooth peak."}, "earlier_instability": "In r²SCAN no tested phonon or long wave is clearly unstable at a strain of 16.0%, where the stress is 97% of its highest.", "peak_stress_over_modulus_under_this_load_r2SCAN": 0.084, "unstrained_crystal": {"space_group": "F-43m (216)", "conventional_cell_to_which_the_indices_refer": {"r2SCAN": {"a_ang": 5.675}, "PBEsol": {"a_ang": 5.675}, "RPBE": {"a_ang": 5.769}}, "modulus_under_this_load_from_the_elastic_constants_r2SCAN_GPa": 173, "the_same_from_a_parabola_through_the_path's_first_three_points_r2SCAN_GPa": 173, "structure_r2SCAN": {"cell_ang": [[-2.006, -1.158, 3.277], [2.006, -1.158, 3.277], [0.0, 2.317, 3.277]], "atoms_ang": ["Al 0.000 0.000 0.000", "As 0.000 0.000 2.457"]}}, "path_r2SCAN": {"columns": ["strain_percent", "stress_GPa", "energy_meV_per_atom", "volume_change_percent", "strain_along_z_percent", "the_Al–As_bond_that_stretches_most_ang", "gap_eV"], "rows": ["0.0 | 0.0 | 0.0 | 0.0 | 0.0 | 2.457 | 1.81", "0.8 | 1.34 | 1.6 | 1.2 | -0.4 | 2.47 | 1.76", "2.0 | 3.21 | 9.6 | 3.1 | -0.9 | 2.49 | 1.68", "4.0 | 5.99 | 36.6 | 6.2 | -1.8 | 2.526 | 1.55", "6.0 | 8.32 | 78.9 | 9.5 | -2.5 | 2.562 | 1.26", "8.0 | 10.2 | 134.0 | 12.8 | -3.3 | 2.601 | 0.96", "10.0 | 11.7 | 199.7 | 16.3 | -3.9 | 2.64 | 0.72", "12.0 | 12.8 | 274.1 | 19.8 | -4.5 | 2.681 | 0.56", "14.0 | 13.6 | 355.2 | 23.4 | -5.1 | 2.722 | 0.41", "16.0 | 14.1 | 441.4 | 27.0 | -5.6 | 2.764 | 0.29", "18.0 | 14.5 | 531.3 | 30.7 | -6.1 | 2.806 | 0.2", "20.0 | 14.6 | 623.6 | 34.4 | -6.6 | 2.849 | 0.0", "22.0 | 14.6 | 717.3 | 38.2 | -7.1 | 2.891 | 0.0", "24.0 | 14.4 | 811.4 | 42.0 | -7.6 | 2.935 | 0.0", "26.0 | 14.1 | 905.2 | 45.8 | -8.1 | 2.978 | 0.0"]}, "tests_of_stability_r2SCAN": {"columns": ["strain_percent", "lowest_phonon", "stiffness_of_the_softest_long_wave_GPa"], "rows": ["16.0 | 2.65 THz at q = (0.5, 0.5, 0) | 17.3"]}, "path_PBEsol_strain_percent_and_stress_GPa": "0.0 0.01; 0.8 1.24; 2.0 2.96; 4.0 5.52; 6.0 7.7; 8.0 9.47; 10.0 10.9; 12.0 12.0; 14.0 12.7; 16.0 13.3; 18.0 13.6; 20.0 13.8; 22.0 13.8; 24.0 13.7; 26.0 13.5", "path_RPBE_strain_percent_and_stress_GPa": "0.0 0.0; 0.8 1.14; 2.0 2.72; 4.0 5.05; 6.0 6.96; 8.0 8.49; 10.0 9.68; 12.0 10.6; 14.0 11.2; 16.0 11.6; 18.0 11.8; 20.0 11.9; 22.0 11.9; 24.0 11.7; 26.0 11.4", "at_the_highest_stress_r2SCAN": {"space_group": "R3m (160)", "stresses_xx_yy_zz_yz_xz_xy_GPa_tension_positive": [14.6, 14.6, -0.01, 0.0, 0.0, 0.0], "bonds_in_the_cell_with_their_lengths_unstrained_and_here_ang": ["3 Al–As: 2.46 to 2.85", "1 Al–As: 2.46 to 2.44"], "structure": {"cell_ang": [[-2.408, -1.39, 3.059], [2.408, -1.39, 3.059], [0.0, 2.78, 3.059]], "atoms_ang": ["Al 0.000 0.000 -0.072", "As 0.000 0.000 2.366"]}}, "gaps_there_on_HSE06's_mesh_eV": {"HSE06": 0.54, "r2SCAN": 0.39}, "run_times": ["r²SCAN relaxation of the crystal, in VASP (2 atoms): 198 s on 16 vCPUs (AMD EPYC).", "r²SCAN relaxations along the path, in VASP (2 atoms): 1,281 s on 16 vCPUs (Intel Xeon).", "r²SCAN single point at the peak, and a trial of moments, in VASP (2 atoms): 398 s on 16 vCPUs (AMD EPYC).", "HSE06 single point at the peak, in VASP (2 atoms): 106 s on 32 vCPUs (AMD EPYC).", "r²SCAN single point at the peak, in VASP (2 atoms): 14 s on 16 vCPUs (Intel Xeon).", "r²SCAN phonons and stiffness of the unstrained crystal, in VASP (32 atoms): 2,181 s on 32 vCPUs (AMD EPYC).", "r²SCAN phonons and stiffness of the strained crystal, in VASP (32 atoms): 3,385 s on 32 vCPUs (AMD EPYC).", "PBEsol relaxation of the crystal, in VASP (2 atoms): 16 s on 16 vCPUs (AMD EPYC).", "PBEsol relaxations along the path, in VASP (2 atoms): 267 s on 16 vCPUs (AMD EPYC).", "RPBE relaxation of the crystal, in VASP (2 atoms): 34 s on 16 vCPUs (AMD EPYC).", "RPBE relaxations along the path, in VASP (2 atoms): 397 s on 16 vCPUs (Intel Xeon)."]}